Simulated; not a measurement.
{"solid": "MoO2Cl2", "about": "A crystal that was tested as a rival to conductors in their atomic layer deposition. It may be unstable, or no solid at these temperatures. It was relaxed from a database's structure, with no shaking. At least one start is another compound's, with an element replaced. No other forms were searched, so this needn't be the lowest or the usual one.", "method": "Plane-wave PAW DFT, with no Hubbard U or spin–orbit coupling. rev-vdW-DF2 made the structures, and the other functionals are single points on those. Each energy had a search for lower electronic states, and is extrapolated to no smearing. optB88-vdW is close kin to rev-vdW-DF2, so their agreement shows little, and RPBE has no dispersion, which leaves layered and molecular crystals strained or unbound. Every functional's thermal terms come from rev-vdW-DF2's harmonic phonons (by phonopy), at a fixed volume, with no electronic, magnetic or configurational entropy. Melting, sublimation and other changes of phase are ignored.", "lab_check": "This sort of solid hasn't been checked against measurements here.", "formation_in_eV_an_atom": {"from": "solid Mo and O₂ as an ideal gas at 1 bar and Cl₂ as an ideal gas at 1 bar", "static_energy": {"rev-vdW-DF2": -1.597, "r²SCAN+rVV10": -1.659, "optB88-vdW": -1.682, "RPBE": -1.386}, "agreement_on_that": "The methods agree on the sign, and range over 0.30 eV an atom, or 19% of their mean.", "enthalpy_at_298_K": {"rev-vdW-DF2": -1.579, "r²SCAN+rVV10": -1.642, "optB88-vdW": -1.664, "RPBE": -1.368}, "free_energy_at_200_°C": {"rev-vdW-DF2": -1.267, "r²SCAN+rVV10": -1.329, "optB88-vdW": -1.352, "RPBE": -1.056}, "free_energy_at_300_°C": {"rev-vdW-DF2": -1.202, "r²SCAN+rVV10": -1.265, "optB88-vdW": -1.288, "RPBE": -0.991}, "free_energy_at_400_°C": {"rev-vdW-DF2": -1.139, "r²SCAN+rVV10": -1.202, "optB88-vdW": -1.224, "RPBE": -0.928}}, "in_rev-vdW-DF2": {"space_group": "Cc (9)", "volume_in_Å³_an_atom": 21.23, "shortest_distances_in_Å": {"Cl–Mo": 2.303, "Cl–O": 2.875, "Mo–O": 1.73, "O–O": 2.71}, "structure": {"cell": {"a_Å": 3.941, "b_Å": 7.731, "c_Å": 7.49, "alpha": 104.782, "beta": 105.253, "gamma": 90.0}, "fractional_positions": "Mo 0.9333 0.5018 0.9991; Mo 0.0658 0.0018 0.9991; Cl 0.1376 0.1262 0.3219; Cl 0.1843 0.6262 0.3219; Cl 0.8150 0.9666 0.6763; Cl 0.8613 0.4666 0.6763; O 0.5031 0.0221 0.9991; O 0.4961 0.5221 0.9991; O 0.9896 0.2779 0.9991; O 0.0095 0.7779 0.9991"}, "phonons": {"atoms_in_the_supercell": 30, "highest_in_cm⁻¹_with_no_LO–TO_splitting": 1001, "zero_point_energy_in_eV_an_atom": 0.056, "entropy_at_298_K_in_J/K_a_mole_of_formula_units": 136.8}}, "Kohn–Sham_gap_in_eV_on_the_k-mesh,_which_can_miss_the_band_edges_or_a_crossing": {"rev-vdW-DF2": 1.96, "r²SCAN+rVV10": 2.22, "optB88-vdW": 1.97, "RPBE": 2.02}, "doubts": ["Some of these results are doubtful; see the notes after them."], "notes_on_the_results": {"doubts": ["1.5% of its modes are imaginary, down to 108i cm⁻¹, so either this structure would distort or the supercell or its k-mesh is too small. They count as 50 cm⁻¹, which makes its entropy doubtful."]}, "run_times": ["rev-vdW-DF2 relaxation of a crystal (10 atoms): 26 s on 16 vCPUs (Intel Xeon).", "rev-vdW-DF2 single point, with a search for lower electronic states (10 atoms): 52 s on 16 vCPUs (AMD EPYC).", "r²SCAN+rVV10 single point, with a search for lower electronic states (10 atoms): 43 s on 16 vCPUs (AMD EPYC).", "optB88-vdW single point, with a search for lower electronic states (10 atoms): 36 s on 16 vCPUs (AMD EPYC).", "RPBE single point, with a search for lower electronic states (10 atoms): 19 s on 16 vCPUs (AMD EPYC).", "rev-vdW-DF2 forces for phonopy's finite displacements, in the DFT code (30 atoms): 144 s on 16 vCPUs (AMD EPYC)."]}